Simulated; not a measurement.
{"material": "P-3m1 Ge₂Sb₂Te₅(0001) on P-3m1 SrZn₂As₂(0001)", "family": "junctions of semiconductors and insulators", "design": {"substrate": "SrZn2As2", "film": "Ge2Sb2Te5", "fit": 1}, "method": "One abrupt interface between two stoichiometric slabs in vacuum, at 0 K, with the film strained to the substrate. Indices are on the axes of each space group's standard setting. Each crystal was relaxed beforehand in r²SCAN+rVV10 in VASP. The learned potential PET-MAD ranked its faces and endings, and with D3 chose the arrangement, and but for magnetic metals and some other magnets set the film's thinning and inner displacements and each slab's far face, which DFT holds as they are. r²SCAN+rVV10 in our DFT code (PAW, 480 eV, dipole correction) relaxed up to 6 Å on each side of the interface, and the same atoms of each slab alone, for up to three pairs of endings. The values are those of the pair with the highest work of separation less the cost of its two cuts, which is the potential's less what the bare slabs gain in DFT. Band edges are those of the unstrained bulk crystals in HSE06, plus any spin–orbit shift from r²SCAN in VASP, lined up by the atoms' potentials in each slab's middle, and followed to the interface along any field there.", "check_against_measurements": {"summary": "The valence offsets were compared with published measurements on 103 pairs, whatever face was measured, and the conduction offsets on 40, many of them derived from measured gaps. They were 0.91 and 0.93 eV off (root mean square). Half of the valence offsets were within 0.38 eV, but 19 missed by over 1 eV, and the worst by 3.9 eV. Sorted afterwards, those with a face that is said to be made neutral by a partly filled plane, or with a warning of a field, did no better than predicting no change, and those with a gap of over 6 eV were about 1.2 eV off. The work and the dipole are unchecked. About a fifth of the library was added after this comparison: most of its magnets, ordered alloys and semimetals, every crystal of over 24 atoms, and those with Pr, Nd or a noble gas.", "properties": {"valence offset": {"bar": "missed, with a mean error in a change of 0.92 eV, against a bar of 0.35 and 1.76 for predicting no change", "least_change_taken_as_resolved": "0.95 eV"}, "conduction offset": {"bar": "missed, with a mean error in a change of 0.70 eV, against a bar of 0.35 and 1.42 for predicting no change", "least_change_taken_as_resolved": "0.95 eV"}}}, "warnings": ["Spin–orbit coupling may close or invert Ge₂Sb₂Te₅'s gap, which these edges don't allow for, so they may be out by a few tenths of an eV.", "Ge₂Sb₂Te₅ is a small ordered cell, which stands for a crystal whose mixed atoms are usually disordered. Its gap and band edges may differ from a random one's by a few tenths of an eV.", "Nothing tests how far the two crystals would react in time, or whether this interface could be grown. Other faces, endings or oxygen contents can give very different values."], "caution": "Some of these results are doubtful; see the notes after them.", "substrate": {"formula": "SrZn2As2", "space_group": "P-3m1", "lattice_lengths_A": [4.202, 4.202, 7.247], "face": "(0001)", "cells_in_the_ending": 1, "outer_planes_before_relaxing": "Zn, As at 0.7 Å, Sr at 2.7 Å", "on_the_relaxed_bare_face": "each element's outermost atom lies at a depth of 0.0 Å for Zn, 0.3 Å for As and 2.5 Å for Sr", "hse06_gap_eV": 1.09, "r2scan_rvv10_gap_without_spin_orbit_coupling_eV": 0.73, "spin_orbit_coupling_included": true, "bare_ionisation_energy_eV": 4.71, "bare_electron_affinity_eV": 3.62}, "film": {"formula": "Ge2Sb2Te5", "space_group": "P-3m1", "lattice_lengths_A": [4.243, 4.243, 17.33], "face": "(0001)", "cells_in_the_ending": 1, "outer_planes_before_relaxing": "Te, Sb at 1.7 Å", "on_the_relaxed_bare_face": "each element's outermost atom lies at a depth of 0.0 Å for Te, 1.7 Å for Sb and 5.4 Å for Ge", "note": "The lattice lengths are the unstrained crystal's, and the bare levels the strained film's.", "hse06_gap_eV": 0.33, "r2scan_rvv10_gap_without_spin_orbit_coupling_eV": 0.37, "spin_orbit_coupling_included": true, "bare_ionisation_energy_eV": 4.61, "bare_electron_affinity_eV": 4.27}, "fit": "1 cell of Ge₂Sb₂Te₅(0001) on 1 of SrZn₂As₂(0001), with [2-1-10] along [11-20], in 15.3 Å² and 38 atoms; the film is strained by −1.0% and −1.0% in the plane and +1.1% along its normal", "values": {"valence_offset_eV": -0.48, "conduction_offset_eV": -1.23, "work_of_separation_J_per_m2": 0.49, "shortest_distance_across_A": 2.84, "interface_dipole_eV": -0.58, "alignment": "a broken gap (type III), with the lower conduction edge in Ge₂Sb₂Te₅ and the higher valence edge in SrZn₂As₂"}, "standard_errors": {"valence_offset_eV": 0.2, "conduction_offset_eV": 0.2, "interface_dipole_eV": 0.2}, "definitions": {"valence_offset_eV": "The film's valence edge less the substrate's.", "conduction_offset_eV": "The film's conduction edge less the substrate's.", "work_of_separation_J_per_m2": "The energy to part the interface into two relaxed slabs, with the film still strained.", "shortest_distance_across_A": "The shortest distance between an atom of the substrate and one of the film.", "interface_dipole_eV": "How far joining raises the film's levels against the substrate's, from where a common vacuum level puts them.", "standard_errors": "Rough allowances for tied endings, a field in a slab, charge in r²SCAN's bands or a semimetal's gap on the k-mesh. They aren't statistical, and leave out the method's own error."}, "search": ["the learned potential PET-MAD, with D3's dispersion, relaxed 32 placings, and has a work of separation of 0.62 J/m² for this one", "SrZn₂As₂ ends, before relaxing and in one cell of its face, in Zn, As at 0.7 Å, Sr at 2.7 Å", "Ge₂Sb₂Te₅ ends, before relaxing and in one cell of its face, in Te, Sb at 1.7 Å"], "other_endings": [], "bonding": "shortest distance across 2.84 Å (Te–Zn, the film's atom first); contacts within 1.17 times their covalent radii and 0.7 Å of both atoms' shortest: Te–Zn 6.5 per nm² at 2.84 Å", "structure": {"cell_A": [[4.202, 0.0, 0.0], [-2.101, 3.639, 0.0], [0.0, 0.0, 76.8]], "symbols": "Zn As Sr As Zn Zn As Sr As Zn Zn As Sr As Zn Zn As Sr As Zn Te Sb Te Ge Te Ge Te Sb Te Te Sb Te Ge Te Ge Te Sb Te", "substrate_atoms": 20, "positions_from_the_learned_potential_A": [[2.1, 1.21, 7.7], [-0.0, 2.43, 8.04], [0.0, 0.0, 10.15], [2.1, 1.21, 12.12], [-0.0, 2.43, 12.84], [2.1, 1.21, 14.71], [-0.0, 2.43, 15.43], [0.0, 0.0, 17.4], [2.1, 1.21, 19.37], [-0.0, 2.43, 20.09], [2.1, 1.21, 21.96], [-0.0, 2.43, 22.68], [0.0, 0.0, 24.65], [2.1, 1.21, 26.61], [-0.0, 2.43, 27.33], [2.1, 1.21, 29.2], [-0.0, 2.42, 29.91], [2.1, 3.64, 31.91], [2.1, 1.21, 33.9], [-0.0, 2.42, 34.43], [2.11, 1.22, 69.1], [0.01, 0.0, 67.38], [0.0, 2.43, 65.34], [2.1, 1.21, 63.67], [0.0, 0.0, 61.93], [0.0, 2.43, 60.19], [2.1, 1.21, 58.52], [0.0, 0.0, 56.47], [0.0, 2.43, 54.74], [2.1, 1.21, 51.6], [0.0, 0.0, 49.88], [0.0, 2.43, 47.83], [2.1, 1.21, 46.15], [0.0, 0.0, 44.41], [0.0, 2.43, 42.67], [2.1, 1.21, 40.98], [-2.1, 3.64, 38.96], [0.0, 2.43, 37.23]], "relaxed_positions_A": [[2.1, 1.21, 7.7], [-0.0, 2.43, 8.04], [0.0, 0.0, 10.15], [2.1, 1.21, 12.12], [0.0, 2.43, 12.84], [2.1, 1.21, 14.71], [0.0, 2.43, 15.43], [0.0, 0.0, 17.4], [2.1, 1.21, 19.37], [0.0, 2.43, 20.09], [2.1, 1.21, 21.96], [0.0, 2.43, 22.68], [0.0, 0.0, 24.65], [2.1, 1.21, 26.61], [0.0, 2.43, 27.33], [2.1, 1.21, 29.2], [0.0, 2.43, 29.92], [2.1, 3.64, 31.88], [2.1, 1.21, 33.93], [0.0, 2.42, 34.4], [2.1, 1.22, 69.11], [0.01, 0.0, 67.38], [0.0, 2.43, 65.35], [2.1, 1.21, 63.68], [-0.0, 0.0, 61.94], [-0.0, 2.43, 60.2], [2.1, 1.21, 58.52], [-0.0, 0.0, 56.47], [-0.0, 2.43, 54.75], [2.1, 1.21, 51.6], [-0.0, 0.0, 49.88], [-0.0, 2.43, 47.83], [2.1, 1.21, 46.15], [-0.0, 0.0, 44.41], [-0.0, 2.43, 42.68], [2.11, 1.21, 40.99], [-2.1, 3.64, 38.97], [0.0, 2.43, 37.24]], "largest_force_eV_per_A": 0.023}, "notes_on_the_results": {"warnings": ["In r²SCAN's narrower gaps the two crystals' bands overlap, so charge that passes between them may make the offsets too small."]}, "run_times": ["structure search with the learned potential PET-MAD and D3 (38 atoms): 64 s on 16 vCPUs (AMD EPYC).", "r²SCAN+rVV10 potentials and edges of a bulk crystal in our DFT code, 2 runs (5 to 9 atoms): 5 to 9 s each on 16 vCPUs (AMD EPYC).", "HSE06 band edges of a bulk crystal in our DFT code, 2 runs (5 to 9 atoms): 7 to 17 s each on 16 vCPUs (AMD EPYC).", "r²SCAN+rVV10 relaxation of a slab in our DFT code, 3 runs (18 to 38 atoms): 21 to 157 s each on 16 vCPUs (AMD EPYC, Intel Xeon).", "r²SCAN+rVV10 single point of a slab in our DFT code, 3 runs (18 to 38 atoms): 25 to 87 s each on 16 vCPUs (Intel Xeon)."]}